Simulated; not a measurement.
{"formula": "Fr2U3S8", "space_group": "C2/m", "property": "orbital make-up of the electronic states", "method": {"name": "r²SCAN+rVV10, with Löwdin's projections of the states", "program": "our DFT code", "known_error": "In our tests on 61 crystals, our DFT code and VASP agreed within 0.05 eV on a centre and 1 point on a share nine times in ten, but another choice of orbitals often changes a share by 10 to 60% of itself, and typically moves a centre by 0.1 eV, or by 0.3 for an early metal's d and 0.7 for a metal's p."}, "notes": ["Our DFT code projects the states on free atoms' orbitals, made orthogonal by Löwdin's method, and our own script averages over energy, so counts and shares are approximate.", "A shell's centre is the mean energy of the middle 80% of its filled states, over all its element's atoms, and its marks are the means around their 10% and 90% points. Its count includes its share of the bonds, so a formally empty shell has one too.", "Energies are from the valence-band top, and states are counted down to −12 eV, or −17 for U 6d and S 3p. A shell may have gaps between its marks, so its centre is a mean and needn't be a level. Weight in a distant band can pull a mark far out, and the centre too.", "In reality the 5f states of U are much changed by spin–orbit coupling and by correlation, which are left out, so their figures are only a rough guide.", "The shares of the highest filled and the lowest empty state are means over any states that are degenerate with them. Those within 0.3 eV can differ, since a flatter band nearby can outweigh that state.", "The rest of the states lies in shells that aren't named, such as most elements' outer s, or in no orbital, as between the atoms. Most metals' empty p shells aren't projected on, so their neighbours' counts and shares take in part of that weight.", "The d shell of U is wide enough to take in part of the neighbours' states, so its weight in the filled states can be too high.", "The remaining notes are on the crystal's structure and ground state.", "Nearly all the compounds of Fr from which the hull is built are copies of like elements' compounds, so a missing competing phase is likelier than usual.", "A partly filled 5f shell has several states in r²SCAN, and a calculation can end in one that is up to 0.1 eV per atom above the lowest, with another gap and another ranking of the magnetic orders.", "The ground state's moments on uranium are the spins alone, without the orbital moments that spin–orbit coupling brings. The real moments on uranium, and their order, may be quite different, or they may vanish.", "r²SCAN puts the filled 5f levels of uranium too high and the empty ones too low, so the real gap may be much wider than r²SCAN's.", "The ground state's two gaps alone don't show whether spin–orbit coupling has inverted the bands.", "r²SCAN+rVV10 can choose the wrong magnetic order, or give one to a crystal that really has none."], "values": {"filled_shells": {"U 6d": {"electrons_per_atom": 2.5, "centre_eV": null, "lower_mark_eV": null, "upper_mark_eV": -2.3}, "U 5f": {"electrons_per_atom": 2.8, "centre_eV": -1.32, "lower_mark_eV": -2.7, "upper_mark_eV": -0.3}, "S 3p": {"electrons_per_atom": 4.5, "centre_eV": -2.55, "lower_mark_eV": -3.8, "upper_mark_eV": -1.5}}, "shares_within_0.3_eV_of_the_valence_band_top_percent": {"U 5f": 90, "S 3p": 5, "U 6d": 2, "the rest": 3}, "shares_within_0.3_eV_of_the_conduction_band_bottom_percent": {"U 5f": 83, "S 3p": 9, "U 6d": 6, "the rest": 3}, "shares_of_the_highest_filled_state_percent": {"U 5f": 86, "S 3p": 7, "U 6d": 4, "the rest": 2}, "shares_of_the_lowest_empty_state_percent": {"U 5f": 76, "S 3p": 11, "U 6d": 9, "the rest": 4}}, "structure": {"cell": {"a": 16.786, "b": 8.115, "c": 6.949, "beta": 107.43}, "sites": [["Fr", "4i", 0.2678, 0, 0.8325], ["U", "2a", 0, 0, 0], ["U", "4h", 0, 0.2587, 0.5], ["S", "4i", 0.0869, 0, 0.3932], ["S", "4i", 0.4031, 0, 0.5329], ["S", "8j", 0.0854, 0.2237, 0.883]], "relaxed_in": "r²SCAN+rVV10", "starting_structure": "a guess, made by putting other elements into another crystal's structure, with its cell estimated from like compounds, by learned potentials and a fit to DFT's volumes"}, "ground_state": {"method": "r²SCAN+rVV10", "program": "our DFT code", "energy_above_hull_meV_per_atom": 31, "magnetic_order": "antiferromagnetic"}, "notes_on_the_results": {"notes": ["Part of U 6d lies far down, among the s bands, which pull its lower mark down to −12.4 eV, and can pull its centre too, which comes out at −4.73 eV, so neither is given as a value."]}, "run_times": {"this_property": ["Our DFT code, r²SCAN+rVV10 single point with density of states (26 atoms, 5×5×5 k-mesh, 8×8×8 k-mesh for the density of states, spin-polarised): 38 min on 16 vCPUs (Intel Xeon)."]}}